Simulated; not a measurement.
{"series": "Local modes of Fe_Ga–H_i(0) across hosts", "what_changes": "the host", "about": "These values are gathered from the members' own records, and the series may have further members that aren't given here. A pair of members is compared in the methods that have both. The methods disagree on it if two put it in opposite orders, each by more than any stated margin, and it's otherwise too close to tell if one is within that margin. Signs are counted likewise. A percentage is null where the mean size is within the margin. Agreement between methods doesn't show that they're right.", "quantities": [{"quantity": "the harmonic wavenumber of the highest local vibrational mode of the defect's light atoms and their neighbours, in cm⁻¹", "methods_and_checks": ["Plane-wave PAW DFT in VASP, by finite displacements, in cells of 64 to 224 sites. Each method relaxes the defect itself, on one fixed lattice. A mode counts as local only outside the host's phonon bands, so a defect with none may still vibrate faster than one whose mode lies in a gap between them. Another method's value is for the mode that is highest in r²SCAN, though it may not be that method's own highest. It's r²SCAN's value times their ratio, which may be from a smaller cell or fewer k-points. A small v is a vacancy. For modes of H, r²SCAN passed a check against 43 measured lines, mostly stretches, in Si, Ge, III–V and II–VI compounds and oxides. Taking the anharmonic fundamental where one is given, it was 3.3% off on average and 12% at worst, and its changes between defects in one host were 15% off, with the right sign in all 61 that were over 3%. Ten of those stretches have only a harmonic value, which was 5% too high on average. With the same anharmonic shifts, HSE06 was about 4% off (mostly too high), PBEsol 6% (mostly too low) and RPBE 3%."], "members": [{"member": "wurtzite GaN", "note": "In r²SCAN it lies 326% above the host's phonon bands. The light atom with the largest share is H (94%), which is nearest to N at 1.03 Å and Fe at 1.85 Å.", "r²SCAN": 3161.0, "HSE06": 3395.0, "PBEsol": 3018.0, "RPBE": 3118.0}, {"member": "β-Ga₂O₃", "note": "In r²SCAN it lies 298% above the host's phonon bands. The light atom with the largest share is H (94%), which is nearest to O at 0.99 Å. A small gap between its levels may soften it.", "r²SCAN": 3218.0, "HSE06": 3341.0, "PBEsol": 2859.0, "RPBE": 2996.0}], "agreement": {"margin": 10.0, "all methods": {"on_each_member's_sign": {"agree": 2, "disagree": 0}, "on_each_pair's_order": {"agree": 0, "disagree": 1}}, "HSE06 against r²SCAN": {"on_each_member's_sign": {"agree": 2, "disagree": 0}, "on_each_pair's_order": {"agree": 0, "disagree": 1}, "mean_difference": 178.0, "mean_absolute_difference_as_percent_of_the_mean_size": 5.6, "mean_absolute_difference_in_changes_between_members_as_percent_of_their_mean_size": 194.7}, "PBEsol against r²SCAN": {"on_each_member's_sign": {"agree": 2, "disagree": 0}, "on_each_pair's_order": {"agree": 0, "disagree": 1}, "mean_difference": -251.0, "mean_absolute_difference_as_percent_of_the_mean_size": 7.9, "mean_absolute_difference_in_changes_between_members_as_percent_of_their_mean_size": 378.9}, "RPBE against r²SCAN": {"on_each_member's_sign": {"agree": 2, "disagree": 0}, "on_each_pair's_order": {"agree": 0, "disagree": 1}, "mean_difference": -132.0, "mean_absolute_difference_as_percent_of_the_mean_size": 4.2, "mean_absolute_difference_in_changes_between_members_as_percent_of_their_mean_size": 314.0}}}]}